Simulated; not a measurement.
{"series": "Core-level shifts of the host's atoms around a guest on a site of Ga next to Sn on a site of Ga in wurtzite GaN", "what_changes": "the guest and the charge, and with them at times the shape or the kind of site", "about": "These values are gathered from the members' own records, and the series may have further members that aren't given here. A pair of members is compared in the methods that have both. The methods disagree on it if two put it in opposite orders, each by more than any stated margin, and it's otherwise too close to tell if one is within that margin. Signs are counted likewise. A percentage is null where the mean size is within the margin. Agreement between methods doesn't show that they're right.", "quantities": [{"quantity": "the N 1s shift of any N that is bonded to H, or else of the defect's own N, or else of the one whose bonds it changes most, or if our count of bonds finds none, of the one within 5.5 Å that has the largest initial-state shift, against its own site in the perfect crystal (or, if it's on none, the mean of the sites), in eV", "methods_and_checks": ["Each is a ΔSCF shift in VASP, with a whole core hole, on r²SCAN's structure in a cell of 156 sites, and is positive for a higher binding energy. A small v is a vacancy. This method missed its lab check: r²SCAN's shifts of hosts' atoms were a mean 56% off those measured for the same bonds at surfaces, at interfaces and in films, mostly too large at charged defects and too small at neutral ones, and its shifts of guests were 89% off. That of Si–H in silicon had the wrong sign, and no metal's line was checked."], "members": [{"member": "Al_Ga–Sn_Ga(+1)", "note": "The N is on or near a site of its own, 1.9 Å from the nearest part of the defect, and has 1 Al at 1.91 Å, 2 Ga at 1.98 Å and 1 Sn at 2.05 Å.", "r²SCAN": 0.68, "HSE06": 0.71, "PBEsol": 0.63}, {"member": "B_Ga–Sn_Ga(+1)", "note": "The N is on or near a site of its own, 1.7 Å from the nearest part of the defect, and has 1 B at 1.69 Å, 2 Ga at 2.02 to 2.03 Å and 1 Sn at 2.08 Å.", "r²SCAN": 0.88, "HSE06": 0.93, "PBEsol": 0.86}, {"member": "Be_Ga–Sn_Ga(0)", "note": "The N is on or near a site of its own, 1.9 Å from the nearest part of the defect, and has 1 Be at 1.86 Å, 2 Ga at 1.95 Å and 1 Sn at 2.03 Å. Another N's initial-state shift in r²SCAN is the other way, +0.45 eV against this one's -0.00.", "r²SCAN": -0.04, "HSE06": -0.01, "PBEsol": -0.04}, {"member": "Ca_Ga–Sn_Ga(0)", "note": "The N is on or near a site of its own, 2.0 Å from the nearest part of the defect, and has 2 Ga at 1.91 Å, 1 Sn at 2.00 Å and 1 Ca at 2.26 Å. Another N's initial-state shift in r²SCAN is the other way, +0.46 eV against this one's -0.40.", "r²SCAN": -0.36, "HSE06": -0.34, "PBEsol": -0.36}, {"member": "Cd_Ga–Sn_Ga(0)", "note": "The N is on or near a site of its own, 2.0 Å from the nearest part of the defect, and has 2 Ga at 1.91 Å, 1 Sn at 2.01 Å and 1 Cd at 2.21 Å. Another N's initial-state shift in r²SCAN is the other way, +0.50 eV against this one's -0.13.", "r²SCAN": -0.22, "HSE06": -0.2, "PBEsol": -0.21}, {"member": "In_Ga–Sn_Ga(+1)", "note": "The N is on or near a site of its own, 2.0 Å from the nearest part of the defect, and has 2 Ga at 1.94 to 1.95 Å, 1 Sn at 2.04 Å and 1 In at 2.13 Å.", "r²SCAN": 0.57, "HSE06": 0.61, "PBEsol": 0.55}, {"member": "Li_Ga–Sn_Ga(-1)", "note": "The N is on or near a site of its own, 2.0 Å from the nearest part of the defect, and has 2 Ga at 1.90 Å, 1 Sn at 1.99 Å and 1 Li at 2.05 Å.", "r²SCAN": -0.89, "HSE06": -0.89, "PBEsol": -0.88}, {"member": "Mg_Ga–Sn_Ga(0)", "note": "The N is on or near a site of its own, 2.0 Å from the nearest part of the defect, and has 2 Ga at 1.93 Å, 1 Sn at 2.01 Å and 1 Mg at 2.06 Å. Another N's initial-state shift in r²SCAN is the other way, +0.43 eV against this one's -0.22.", "r²SCAN": -0.18, "HSE06": -0.17, "PBEsol": -0.2}, {"member": "Sc_Ga–Sn_Ga(+1)", "note": "The N is on or near a site of its own, 2.0 Å from the nearest part of the defect, and has 2 Ga at 1.95 to 1.96 Å, 1 Sn at 2.03 Å and 1 Sc at 2.10 Å.", "r²SCAN": 0.44, "HSE06": 0.48, "PBEsol": 0.4}], "agreement": {"margin": 0.1, "all methods": {"on_each_member's_sign": {"agree": 8, "disagree": 0, "too_close_to_tell": 1}, "on_each_pair's_order": {"agree": 34, "disagree": 0, "too_close_to_tell": 2}}, "HSE06 against r²SCAN": {"on_each_member's_sign": {"agree": 8, "disagree": 0, "too_close_to_tell": 1}, "on_each_pair's_order": {"agree": 34, "disagree": 0, "too_close_to_tell": 2}, "mean_difference": 0.0267, "mean_absolute_difference_as_percent_of_the_mean_size": 5.6, "mean_absolute_difference_in_changes_between_members_as_percent_of_their_mean_size": 2.7}, "PBEsol against r²SCAN": {"on_each_member's_sign": {"agree": 8, "disagree": 0, "too_close_to_tell": 1}, "on_each_pair's_order": {"agree": 34, "disagree": 0, "too_close_to_tell": 2}, "mean_difference": -0.0144, "mean_absolute_difference_as_percent_of_the_mean_size": 4.0, "mean_absolute_difference_in_changes_between_members_as_percent_of_their_mean_size": 3.6}}}]}